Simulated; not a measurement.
{"formula": "K3Na2SiP3", "space_group": "Cmce", "property": "Bader charges", "method": {"name": "r²SCAN+rVV10, with Bader's analysis of the density", "program": "our DFT code", "known_error": "In our tests on over 100 crystals, our DFT code's and VASP's mean charges of an element differed by 0.01 e in the median, and by about 0.3 e at most, in perchlorates, where our DFT code's match a calculation with all the electrons."}, "notes": ["Sites are numbered by element in the order of the structure's list, and are given only where an element's atoms differ by 0.05 e or more.", "A Bader charge is not an oxidation state: in a salt it's usually smaller, and in an alloy it also counts how the atoms share the space.", "Our own script averages the atoms' charges, and gives any maximum of the density on a bond between two like atoms of a non-metal or metalloid to those atoms.", "The remaining notes are on the crystal's structure and ground state.", "The gap in r²SCAN+rVV10 is typically 20 to 30% too narrow, by our tests."], "values": {"mean_charges_e": {"K": 0.75, "Na": 0.79, "Si": 1.63, "P": -1.82}, "charges_of_unlike_sites_e": {"P1": -1.72, "P2": -1.87}, "mean_basin_volumes_Å3": {"K": 23.6, "Na": 9.6, "Si": 11.1, "P": 42.1}}, "structure": {"cell": {"a": 19.365, "b": 6.548, "c": 14.345}, "sites": [["K", "8f", 0, 0.2397, 0.1822], ["K", "16g", 0.1639, 0.2276, 0.826], ["Na", "8d", 0.0782, 0, 0], ["Na", "8d", 0.2435, 0, 0], ["Si", "8d", 0.4152, 0, 0], ["P", "8f", 0, 0.1818, 0.417], ["P", "16g", 0.1513, 0.2004, 0.5959]], "relaxed_in": "r²SCAN+rVV10", "starting_structure": "a guess, made by putting other elements into another crystal's structure, and relaxing or resizing it with learned potentials"}, "ground_state": {"method": "r²SCAN+rVV10", "program": "our DFT code", "energy_above_hull_meV_per_atom": 0, "magnetic_order": "none"}, "run_times": {"this_property": ["Our DFT code, r²SCAN+rVV10 single point with Bader charges (36 atoms, 48 k-points): 32 s on 16 vCPUs (Intel Xeon)."]}}